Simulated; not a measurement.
{"formula": "CdSbAt", "space_group": "P2_1/m", "property": "band gap", "method": {"name": "HSE06, without phonons or spin–orbit coupling, but for the values that name the coupling", "program": "dft", "known_error": "We have no test against measurement on compounds of Po or At, and in our tests on 56 of Tl, Pb or Bi, HSE06 without spin–orbit coupling missed the measured gap by 0.5 eV on average, and was usually too wide."}, "notes": ["The change that spin–orbit coupling makes to the gap is from HSE06 made self-consistent with it.", "In our tests on 16 gaps under 4 eV, HSE06 with the coupling was 0.2 eV narrower than measured on average, and it can be 1 eV narrower in an ionic crystal.", "Coordinates of k are in the reciprocal axes of the conventional cell.", "The remaining notes are on the crystal's structure and ground state.", "Nearly all the compounds of At from which the hull is built are copies of like elements' compounds, so a missing competing phase is likelier than usual.", "Spin–orbit coupling, left out unless a result names it, is strong in At. In our r²SCAN tests it raised four astatides' formation energies by 0.2 eV per At atom, lowered KAtF₄'s by as much, and narrowed the astatides' gaps by up to 0.9 eV.", "The ground state's two gaps alone don't show whether spin–orbit coupling has inverted the bands."], "caution": "Some of these results are doubtful; see the notes after them.", "values": {"band_gap_eV": 0.73, "gap_type": "direct", "valence_top_at": "zone-boundary point k = (0, 0, 0.5)", "conduction_bottom_at": "zone-boundary point k = (0, 0, 0.5)", "least_direct_gap_eV": 0.73, "band_gap_with_spin_orbit_eV": 0.47, "least_direct_gap_with_spin_orbit_eV": 0.47}, "structure": {"cell": {"a": 4.885, "b": 4.328, "c": 11.493, "beta": 105.67}, "sites": [["Cd", "2e", 0.1828, 0.25, 0.2084], ["Sb", "2e", 0.592, 0.25, 0.0823], ["At", "2e", 0.8421, 0.25, 0.6247]], "relaxed_in": "r²SCAN+rVV10", "starting_structure": "a guess, made by putting other elements into another crystal's structure, with its cell estimated from like compounds, by learned potentials and a fit to DFT's volumes"}, "ground_state": {"method": "r²SCAN+rVV10", "program": "dft", "energy_above_hull_meV_per_atom": 38, "band_gap_eV": 0.4, "band_gap_with_spin_orbit_eV": 0.22, "magnetic_order": "none"}, "notes_on_the_results": {"notes": ["In so narrow a gap the coupling may have inverted the bands, which this calculation doesn't check."]}, "run_times": {"this_property": ["HSE06 single point with band energies, 3 runs (6 atoms): from 14 s (24 k-points, bands at 3 k-points) to 23 s (64 k-points, bands at 1 k-point) on 16 vCPUs (AMD EPYC), summing to 53 s.", "HSE06+SOC single point with band energies, 2 runs (6 atoms, 50 k-points): 4.2 min (bands at 1 k-point) and 6.7 min (bands at 5 k-points) on 32 vCPUs (Intel Xeon).", "Together these used 6.0 vCPU-hours."]}}